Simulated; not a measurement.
{"formula": "RaSrF4", "space_group": "I4_1/amd", "property": "orbital make-up of the electronic states", "method": {"name": "r²SCAN, with Löwdin's projections of the states", "program": "our DFT code", "known_error": "In our tests on 61 crystals, our DFT code and VASP agreed within 0.05 eV on a centre and 1 point on a share nine times in ten, but another choice of orbitals often changes a share by 10 to 60% of itself, and typically moves a centre by 0.1 eV, or by 0.3 for an early metal's d and 0.7 for a metal's p."}, "notes": ["Our DFT code projects the states on free atoms' orbitals, made orthogonal by Löwdin's method, and our own script averages over energy, so counts and shares are approximate.", "A shell's centre is the mean energy of the middle 80% of its filled states, over all its element's atoms, and its marks are the means around their 10% and 90% points. Its count includes its share of the bonds, so a formally empty shell has one too.", "What a shell has below the lowest energy that is counted, as in the 2s bands of N, O and F, is left out, so its count can be short.", "Energies are from the valence-band top, and states are counted down to −12 eV. A shell may have gaps between its marks, so its centre is a mean and needn't be a level. Weight in a distant band can pull a mark far out, and the centre too.", "The shares of the highest filled and the lowest empty state are means over any states that are degenerate with them. Those within 0.3 eV can differ, since a flatter band nearby can outweigh that state.", "The empty d shells of Ra and Sr are projected on for the shares, and not for the counts.", "The d shells of Ra and Sr are wide enough to take in part of the neighbours' states, so their weight in the filled states can be too high.", "The values leave out spin–orbit coupling.", "The remaining notes are on the crystal's structure and ground state.", "Nearly all the compounds of Ra from which the hull is built are copies of like elements' compounds, so a missing competing phase is likelier than usual.", "The gap of a halide in r²SCAN is typically 25 to 35% too narrow, by our tests.", "With spin–orbit coupling a gap in r²SCAN is usually too narrow, so it needn't be nearer the real one than the gap without."], "caution": "Some of these results are doubtful; see the notes after them.", "structure": {"origin_choice": 2, "cell": {"a": 6.13, "c": 12.035}, "sites": [["Ra", "4a", 0, 0.75, 0.125], ["Sr", "4b", 0, 0.25, 0.375], ["F", "16f", 0.2742, 0, 0]], "relaxed_in": "r²SCAN", "starting_structure": "a guess, made by putting other elements into another crystal's structure, with its cell estimated from like compounds, by learned potentials and a fit to DFT's volumes"}, "values": {"filled_shells": {"F 2p": {"electrons_per_atom": 5.8, "centre_eV": -0.89, "lower_mark_eV": -1.6, "upper_mark_eV": -0.2}}, "shares_within_0.3_eV_of_the_valence_band_top_percent": {"F 2p": 92, "the rest": 7}, "shares_within_0.3_eV_of_the_conduction_band_bottom_percent": {"F 2p": 1, "Ra 6d": 1, "the rest": 97}, "shares_of_the_highest_filled_state_percent": {"F 2p": 92, "the rest": 8}, "shares_of_the_lowest_empty_state_percent": {"Ra 6d": 1, "the rest": 99}}, "ground_state": {"method": "r²SCAN", "program": "our DFT code", "energy_above_hull_meV_per_atom": 28, "magnetic_order": "none"}, "notes_on_the_results": {"notes": ["The rest of the states lies in shells that aren't named, such as most elements' outer s, or in no orbital, as between the atoms. At the conduction-band bottom it is so large that the named shells are a poor description. Most metals' empty p shells aren't projected on, so their neighbours' counts and shares take in part of that weight."]}, "run_times": {"this_property": ["Our DFT code, r²SCAN single point with density of states, 2 runs (12 atoms, 5×5×5 k-mesh, 10×10×10 k-mesh for the density of states): 7 to 16 s each on 16 vCPUs.", "Of these, the runs added for the analysis of the shells (methods run: r²SCAN) used 1.9 vCPU-minutes.", "Of these, the runs added for the analysis of the band edges (methods run: r²SCAN) used 4.3 vCPU-minutes.", "A calculation may also rest on runs that weren't added for it."]}}